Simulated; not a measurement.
{"series": "Reactions of CuCl in the gas: exchange at Cu–Cl", "what_changes": "the other molecule", "about": "These values are gathered from the members' own records, and the series may have further members that aren't given here. A pair of members is compared in the methods that have both. The methods disagree on it if two put it in opposite orders, each by more than any stated margin, and it's otherwise too close to tell if one is within that margin. Signs are counted likewise. A percentage is null where the mean size is within the margin. Agreement between methods doesn't show that they're right.", "quantities": [{"quantity": "the reaction's enthalpy at 298 K, in kJ/mol", "methods_and_checks": ["Single points in def2-TZVPD in PySCF, on ωB97X-D3(BJ) structures (or in a few cases ωB97X-V's) that the learned potential OrbMol-v2 proposed, with harmonic thermal terms. Each is one reaction of free molecules in the gas, which was listed by rule, and the pair may react faster in another way. Against measurements on small molecules, ωB97M-V missed three of our five marks. Its reaction enthalpies are off by 7 kJ/mol on average (8%) in 27 cases with no transition metal, which passed, and by 20 (24%) in 14 with one, which missed. Its 16 rates of abstraction are off threefold on average, which passed. Its 12 other rates are off twentyfold, and their changes between like cases by 106%, which missed. The worst are its only two of transition metals: Ti(NMe2)4 with NH3 is ten million times too slow, for no known reason, and Fe(CO)4 with H2, which changes spin, 20,000 times too fast. Its 20 activation energies are off by 7 kJ/mol (42%), which missed. In that order CCSD(T), which lacks that Ti case, is off by 6%, 16%, elevenfold, eightfold and 21%. Four more cases have no calculated rate. Nearly all the rates are of silanes and germanes, and none is of Mo, W, Ru, Rh or Ir, nor of an exchange between centres, a silylation, an addition to an oxo or a transfer of O."], "members": [{"member": "CuCl + (CH3)2NNH2 → Cu(CH3N(CH3)NH) + HCl", "note": "Its own record has doubts.", "ωB97M-V": 123.3, "PW6B95-D3(BJ)": 106.6, "PBE0-D3(BJ)": 106.9, "r²SCAN-D4": 80.6}, {"member": "CuCl + (CH3)3CNH2 → Cu((CH3)3CNH) + HCl", "note": "Its own record has doubts.", "ωB97M-V": 140.7, "PW6B95-D3(BJ)": 135.9, "PBE0-D3(BJ)": 135.5, "r²SCAN-D4": 118.9}, {"member": "CuCl + Al(C2H5)3 → Cu(C2H5) + Al(C2H5)2Cl", "note": "Its own record has doubts.", "ωB97M-V": -27.6, "PW6B95-D3(BJ)": -37.0, "PBE0-D3(BJ)": -35.5, "r²SCAN-D4": -53.3}, {"member": "CuCl + Al(CH3)3 → Cu(CH3) + Al(CH3)2Cl", "note": "Its own record has doubts.", "ωB97M-V": -26.0, "PW6B95-D3(BJ)": -32.7, "PBE0-D3(BJ)": -31.8, "r²SCAN-D4": -46.4}, {"member": "CuCl + Al(N(CH3)2)3 → Cu(N(CH3)2) + Al(N(CH3)2)2Cl", "note": "Its own record has doubts.", "ωB97M-V": 71.3, "PW6B95-D3(BJ)": 66.2, "PBE0-D3(BJ)": 62.4, "r²SCAN-D4": 46.0}, {"member": "CuCl + AlH(CH3)2 → CuH + Al(CH3)2Cl", "note": "Its own record has doubts.", "ωB97M-V": -52.1, "PW6B95-D3(BJ)": -53.3, "PBE0-D3(BJ)": -54.6, "r²SCAN-D4": -64.9}, {"member": "CuCl + AlH3 → CuH + AlH2Cl", "note": "Its own record has doubts.", "ωB97M-V": -42.8, "PW6B95-D3(BJ)": -44.3, "PBE0-D3(BJ)": -45.1, "r²SCAN-D4": -55.8}, {"member": "CuCl + AlI3 → CuI + AlClI2", "note": "Its own record has doubts.", "ωB97M-V": -53.0, "PW6B95-D3(BJ)": -53.2, "PBE0-D3(BJ)": -51.4, "r²SCAN-D4": -53.4}, {"member": "CuCl + BH3 → CuH + BH2Cl", "ωB97M-V": 21.5, "PW6B95-D3(BJ)": 17.4, "PBE0-D3(BJ)": 15.2, "r²SCAN-D4": 8.2}, {"member": "CuCl + CH3CH(CH3)OH → Cu(CH3CH(CH3)O) + HCl", "note": "Its own record has doubts.", "ωB97M-V": 121.9, "PW6B95-D3(BJ)": 119.0, "PBE0-D3(BJ)": 120.2, "r²SCAN-D4": 103.4}, {"member": "CuCl + CH3CH2OH → Cu(CH3CH2O) + HCl", "note": "Its own record has doubts.", "ωB97M-V": 126.0, "PW6B95-D3(BJ)": 123.9, "PBE0-D3(BJ)": 124.8, "r²SCAN-D4": 108.6}, {"member": "CuCl + CH3OH → Cu(CH3O) + HCl", "note": "Its own record has doubts.", "ωB97M-V": 131.2, "PW6B95-D3(BJ)": 130.4, "PBE0-D3(BJ)": 130.6, "r²SCAN-D4": 115.1}, {"member": "CuCl + Ga(CH3)3 → Cu(CH3) + Ga(CH3)2Cl", "note": "Its own record has doubts.", "ωB97M-V": -3.5, "PW6B95-D3(BJ)": -12.0, "PBE0-D3(BJ)": -10.9, "r²SCAN-D4": -25.0}, {"member": "CuCl + GeH4 → CuH + GeH3Cl", "ωB97M-V": 54.8, "PW6B95-D3(BJ)": 52.6, "PBE0-D3(BJ)": 51.7, "r²SCAN-D4": 46.2}, {"member": "CuCl + H2O2 → Cu(OOH) + HCl", "ωB97M-V": 116.4, "PW6B95-D3(BJ)": 115.0, "PBE0-D3(BJ)": 116.8, "r²SCAN-D4": 97.0}, {"member": "CuCl + HBr → CuBr + HCl", "ωB97M-V": -23.8, "PW6B95-D3(BJ)": -25.4, "PBE0-D3(BJ)": -25.5, "r²SCAN-D4": -22.6}, {"member": "CuCl + HCOOH → Cu(HCOO) + HCl", "note": "Its own record has doubts.", "ωB97M-V": 41.7, "PW6B95-D3(BJ)": 42.0, "PBE0-D3(BJ)": 47.7, "r²SCAN-D4": 42.1}, {"member": "CuCl + HI → CuI + HCl", "ωB97M-V": -41.0, "PW6B95-D3(BJ)": -45.3, "PBE0-D3(BJ)": -45.7, "r²SCAN-D4": -41.5}, {"member": "CuCl + HN(CH3)2 → Cu(N(CH3)2) + HCl", "note": "Its own record has doubts.", "ωB97M-V": 152.0, "PW6B95-D3(BJ)": 148.2, "PBE0-D3(BJ)": 146.1, "r²SCAN-D4": 128.5}, {"member": "CuCl + N2H4 → Cu(NH2NH) + HCl", "note": "Its own record has doubts.", "ωB97M-V": 148.1, "PW6B95-D3(BJ)": 140.6, "PBE0-D3(BJ)": 138.7, "r²SCAN-D4": 115.8}, {"member": "CuCl + Si(CH3)3(N(CH3)2) → Cu(N(CH3)2) + SiCl(CH3)3", "note": "Its own record has doubts.", "ωB97M-V": 96.9, "PW6B95-D3(BJ)": 89.3, "PBE0-D3(BJ)": 87.1, "r²SCAN-D4": 69.5}, {"member": "CuCl + Si2Cl6 → Cu(SiCl3) + SiCl4", "note": "Its own record has doubts.", "ωB97M-V": -42.5, "PW6B95-D3(BJ)": -41.4, "PBE0-D3(BJ)": -37.1, "r²SCAN-D4": -49.7}, {"member": "CuCl + Si2H6 → Cu(SiH3) + SiH3Cl", "note": "Its own record has doubts.", "ωB97M-V": -27.1, "PW6B95-D3(BJ)": -29.5, "PBE0-D3(BJ)": -24.9, "r²SCAN-D4": -36.5}, {"member": "CuCl + Si2H6 → CuH + SiH3SiH2Cl", "ωB97M-V": 34.5, "PW6B95-D3(BJ)": 33.9, "PBE0-D3(BJ)": 32.4, "r²SCAN-D4": 25.7}, {"member": "CuCl + SiH(CH3)3 → CuH + SiCl(CH3)3", "note": "Its own record has doubts.", "ωB97M-V": 4.4, "PW6B95-D3(BJ)": 5.6, "PBE0-D3(BJ)": 2.9, "r²SCAN-D4": -4.9}, {"member": "CuCl + SiH2Cl2 → Cu(SiHCl2) + HCl", "ωB97M-V": 60.4, "PW6B95-D3(BJ)": 52.7, "PBE0-D3(BJ)": 48.5, "r²SCAN-D4": 44.7}, {"member": "CuCl + SiH2Cl2 → CuH + SiHCl3", "ωB97M-V": 25.5, "PW6B95-D3(BJ)": 25.6, "PBE0-D3(BJ)": 23.6, "r²SCAN-D4": 15.0}, {"member": "CuCl + SiH2I2 → CuI + SiH2ClI", "note": "Its own record has doubts.", "ωB97M-V": -56.5, "PW6B95-D3(BJ)": -57.2, "PBE0-D3(BJ)": -54.9, "r²SCAN-D4": -55.6}, {"member": "CuCl + SiH3N(CH3)2 → Cu(N(CH3)2) + SiH3Cl", "note": "Its own record has doubts.", "ωB97M-V": 112.4, "PW6B95-D3(BJ)": 106.0, "PBE0-D3(BJ)": 104.0, "r²SCAN-D4": 86.2}, {"member": "CuCl + SiH4 → Cu(SiH3) + HCl", "ωB97M-V": 65.7, "PW6B95-D3(BJ)": 57.4, "PBE0-D3(BJ)": 52.9, "r²SCAN-D4": 49.0}, {"member": "CuCl + SiHCl3 → Cu(SiCl3) + HCl", "ωB97M-V": 52.6, "PW6B95-D3(BJ)": 45.7, "PBE0-D3(BJ)": 41.9, "r²SCAN-D4": 39.6}, {"member": "CuCl + Zn(C2H5)2 → Cu(C2H5) + Zn(C2H5)Cl", "ωB97M-V": -15.1, "PW6B95-D3(BJ)": -24.8, "PBE0-D3(BJ)": -23.8, "r²SCAN-D4": -38.6}], "agreement": {"margin": 4.0, "all methods": {"on_each_member's_sign": {"agree": 30, "disagree": 1, "too_close_to_tell": 1}, "on_each_pair's_order": {"agree": 449, "disagree": 8, "too_close_to_tell": 39}}, "PW6B95-D3(BJ) against ωB97M-V": {"on_each_member's_sign": {"agree": 31, "disagree": 0, "too_close_to_tell": 1}, "on_each_pair's_order": {"agree": 472, "disagree": 1, "too_close_to_tell": 23}, "mean_difference": -4.14, "mean_absolute_difference_as_percent_of_the_mean_size": 6.5, "mean_absolute_difference_in_changes_between_members_as_percent_of_their_mean_size": 5.5}, "PBE0-D3(BJ) against ωB97M-V": {"on_each_member's_sign": {"agree": 30, "disagree": 0, "too_close_to_tell": 2}, "on_each_pair's_order": {"agree": 466, "disagree": 2, "too_close_to_tell": 28}, "mean_difference": -4.43, "mean_absolute_difference_as_percent_of_the_mean_size": 8.3, "mean_absolute_difference_in_changes_between_members_as_percent_of_their_mean_size": 7.4}, "r²SCAN-D4 against ωB97M-V": {"on_each_member's_sign": {"agree": 30, "disagree": 1, "too_close_to_tell": 1}, "on_each_pair's_order": {"agree": 451, "disagree": 6, "too_close_to_tell": 39}, "mean_difference": -15.6, "mean_absolute_difference_as_percent_of_the_mean_size": 23.8, "mean_absolute_difference_in_changes_between_members_as_percent_of_their_mean_size": 14.4}}}, {"quantity": "the enthalpy of the fastest path's highest saddle over the free reactants at 298 K, in kJ/mol", "methods_and_checks": ["Single points in def2-TZVPD in PySCF, on ωB97X-D3(BJ) structures (or in a few cases ωB97X-V's) that the learned potential OrbMol-v2 proposed, with harmonic thermal terms. Each is one reaction of free molecules in the gas, which was listed by rule, and the pair may react faster in another way. Against measurements on small molecules, ωB97M-V missed three of our five marks. Its reaction enthalpies are off by 7 kJ/mol on average (8%) in 27 cases with no transition metal, which passed, and by 20 (24%) in 14 with one, which missed. Its 16 rates of abstraction are off threefold on average, which passed. Its 12 other rates are off twentyfold, and their changes between like cases by 106%, which missed. The worst are its only two of transition metals: Ti(NMe2)4 with NH3 is ten million times too slow, for no known reason, and Fe(CO)4 with H2, which changes spin, 20,000 times too fast. Its 20 activation energies are off by 7 kJ/mol (42%), which missed. In that order CCSD(T), which lacks that Ti case, is off by 6%, 16%, elevenfold, eightfold and 21%. Four more cases have no calculated rate. Nearly all the rates are of silanes and germanes, and none is of Mo, W, Ru, Rh or Ir, nor of an exchange between centres, a silylation, an addition to an oxo or a transfer of O."], "members": [{"member": "CuCl + Al(C2H5)3 → Cu(C2H5) + Al(C2H5)2Cl", "note": "Its own record has doubts.", "ωB97M-V": -129.7, "PW6B95-D3(BJ)": -140.4, "PBE0-D3(BJ)": -137.4, "r²SCAN-D4": -158.5}, {"member": "CuCl + AlH(CH3)2 → CuH + Al(CH3)2Cl", "note": "Its own record has doubts.", "ωB97M-V": -128.2, "PW6B95-D3(BJ)": -135.9, "PBE0-D3(BJ)": -133.6, "r²SCAN-D4": -142.5}, {"member": "CuCl + GeH4 → CuH + GeH3Cl", "ωB97M-V": 21.4, "PW6B95-D3(BJ)": 13.0, "PBE0-D3(BJ)": 5.5, "r²SCAN-D4": -36.7}, {"member": "CuCl + Si2Cl6 → Cu(SiCl3) + SiCl4", "note": "Its own record has doubts.", "ωB97M-V": -0.7, "PW6B95-D3(BJ)": -12.8, "PBE0-D3(BJ)": -13.9, "r²SCAN-D4": -61.1}, {"member": "CuCl + Si2H6 → Cu(SiH3) + SiH3Cl", "note": "Its own record has doubts.", "ωB97M-V": -21.5, "PW6B95-D3(BJ)": -28.7, "PBE0-D3(BJ)": -31.5, "r²SCAN-D4": -71.3}, {"member": "CuCl + Si2H6 → CuH + SiH3SiH2Cl", "ωB97M-V": 13.3, "PW6B95-D3(BJ)": 7.2, "PBE0-D3(BJ)": -1.8, "r²SCAN-D4": -44.6}, {"member": "CuCl + SiH(CH3)3 → CuH + SiCl(CH3)3", "note": "Its own record has doubts.", "ωB97M-V": -3.0, "PW6B95-D3(BJ)": -7.2, "PBE0-D3(BJ)": -15.8, "r²SCAN-D4": -58.7}, {"member": "CuCl + SiH2Cl2 → Cu(SiHCl2) + HCl", "ωB97M-V": 94.5, "PW6B95-D3(BJ)": 82.8, "PBE0-D3(BJ)": 66.9, "r²SCAN-D4": 23.5}, {"member": "CuCl + SiH2Cl2 → CuH + SiHCl3", "ωB97M-V": 29.6, "PW6B95-D3(BJ)": 23.3, "PBE0-D3(BJ)": 13.2, "r²SCAN-D4": -30.2}, {"member": "CuCl + SiH2I2 → CuI + SiH2ClI", "note": "Its own record has doubts.", "ωB97M-V": -31.2, "PW6B95-D3(BJ)": -46.0, "PBE0-D3(BJ)": -49.3, "r²SCAN-D4": -90.3}, {"member": "CuCl + SiH4 → Cu(SiH3) + HCl", "ωB97M-V": 92.4, "PW6B95-D3(BJ)": 80.5, "PBE0-D3(BJ)": 64.3, "r²SCAN-D4": 37.7}, {"member": "CuCl + SiHCl3 → Cu(SiCl3) + HCl", "ωB97M-V": 85.8, "PW6B95-D3(BJ)": 79.6, "PBE0-D3(BJ)": 76.2, "r²SCAN-D4": 70.2}], "agreement": {"margin": 4.0, "all methods": {"on_each_member's_sign": {"agree": 7, "disagree": 3, "too_close_to_tell": 2}, "on_each_pair's_order": {"agree": 61, "disagree": 2, "too_close_to_tell": 3}}, "PW6B95-D3(BJ) against ωB97M-V": {"on_each_member's_sign": {"agree": 10, "disagree": 0, "too_close_to_tell": 2}, "on_each_pair's_order": {"agree": 61, "disagree": 0, "too_close_to_tell": 5}, "mean_difference": -8.94, "mean_absolute_difference_as_percent_of_the_mean_size": 16.5, "mean_absolute_difference_in_changes_between_members_as_percent_of_their_mean_size": 4.4}, "PBE0-D3(BJ) against ωB97M-V": {"on_each_member's_sign": {"agree": 9, "disagree": 0, "too_close_to_tell": 3}, "on_each_pair's_order": {"agree": 61, "disagree": 2, "too_close_to_tell": 3}, "mean_difference": -15.0, "mean_absolute_difference_as_percent_of_the_mean_size": 27.6, "mean_absolute_difference_in_changes_between_members_as_percent_of_their_mean_size": 9.5}, "r²SCAN-D4 against ωB97M-V": {"on_each_member's_sign": {"agree": 7, "disagree": 3, "too_close_to_tell": 2}, "on_each_pair's_order": {"agree": 61, "disagree": 2, "too_close_to_tell": 3}, "mean_difference": -48.8, "mean_absolute_difference_as_percent_of_the_mean_size": 89.9, "mean_absolute_difference_in_changes_between_members_as_percent_of_their_mean_size": 23.2}}}]}